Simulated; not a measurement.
{"material": "Pbam Y₄C₅(100) on F-43m CdSe(110)", "family": "metals on semiconductors and insulators", "design": {"substrate": "CdSe F-43m", "film": "Y4C5", "fit": 1}, "method": "One abrupt interface between two stoichiometric slabs in vacuum, at 0 K, with the film strained to the substrate. Indices are on the axes of each space group's standard setting. Each crystal was relaxed beforehand in r²SCAN+rVV10 in VASP. The learned potential PET-MAD ranked its faces and endings, and with D3 chose the arrangement, and but for magnetic metals and some other magnets set the film's thinning and inner displacements and each slab's far face, which DFT holds as they are. r²SCAN+rVV10 in our DFT code (PAW, 480 eV, dipole correction) relaxed up to 6 Å on each side of the interface, and the same atoms of each slab alone, for up to three pairs of endings. The values are those of the pair with the highest work of separation less the cost of its two cuts, which is the potential's less what the bare slabs gain in DFT. Band edges are those of the unstrained bulk crystals in HSE06, plus any spin–orbit shift from r²SCAN in VASP, lined up by the atoms' potentials in each slab's middle, and followed to the interface along any field there.", "check_against_measurements": {"summary": "The barriers were compared with published measurements on 249 pairs, whatever face was measured and with a pair's two barriers related by its measured gap, and were 0.45 eV off for electrons and 0.53 for holes (root mean square), with the largest misses on wide gaps. Their differences between two substrates under one metal beat predicting none, though for electrons only narrowly without the gaps of over 5 eV, but those between two metals on one substrate didn't: they were 0.44 eV off against 0.38, though 70% of those measured at 0.2 eV or more had the right sign. The works were compared with those of 62 pairs, mostly from liquid drops on ceramics or glass and then raised by 28% (the median by which the solid metals' calculated surface energies exceed their liquids' measured surface tensions), and were 0.76 J/m² too high on average, most of all on nitrides, SiC and diamond, and their differences were worse than predicting none (1.04 against 0.54 J/m²). The dipole is unchecked. Where two metals' barriers were calculated to differ by 0.65 eV or more, the measured difference was typically a third of that, so a ranking of metals is the calculation's, and may not hold in real contacts. The 25 electron barriers that were calculated at 0.6 eV or less, with 1.5 eV or more for holes, were 0.5 eV too low on average. About a fifth of the library was added after this comparison: most of its magnets, ordered alloys and semimetals, every crystal of over 24 atoms, and those with Pr, Nd or a noble gas. Eleven electron barriers with those metals, seven of them Cr's, were then 0.77 eV off, or 0.43 without Cr on BN, which was 2.2 eV too low. Three more were stopped unfinished.", "properties": {"electron barrier": {"bar": "missed, with an error in a change of substrate of 0.63 eV, against a bar of 0.40 and 1.31 for predicting no change", "least_change_taken_as_resolved": "0.65 eV"}, "hole barrier": {"bar": "missed, with an error in a change of substrate of 0.80 eV, against a bar of 0.40 and 1.71 for predicting no change", "least_change_taken_as_resolved": "0.8 eV"}}, "failed": {"a barrier's change between two metals on one substrate": "an error of 0.44 eV, against a bar of 0.40 and 0.38 for predicting no change", "work of separation": "an error in a change of 1.04 J/m², against a bar of 0.45 and 0.54 for predicting no change"}}, "known_limit": "Against measurements of liquid metals on crystals with a gap, this method's works of separation did worse than predicting no change. They are those of ideal, clean faces, and can be many times the measured ones, above all on diamond, SiC and nitrides. Our DFT code often warns that a k-mesh, which is shifted off Γ, lacks the crystal's symmetry. For 107 bulk crystals with that warning, the HSE06 gaps were within 0.1 eV of VASP's. Its effect on the slabs is untested.", "warnings": ["Nothing tests how far the two crystals would react in time, or whether this interface could be grown. Other faces, endings or oxygen contents can give very different values."], "caution": "Some of these results are doubtful; see the notes after them.", "substrate": {"formula": "CdSe", "space_group": "F-43m", "lattice_lengths_A": [6.111, 6.111, 6.111], "face": "(110)", "cells_in_the_ending": 1, "outer_planes_before_relaxing": "CdSe, CdSe at 2.2 Å", "on_the_relaxed_bare_face": "each element's outermost atom lies at a depth of 0.0 Å for Se and 0.7 Å for Cd", "hse06_gap_eV": 1.39, "r2scan_rvv10_gap_without_spin_orbit_coupling_eV": 1.01, "spin_orbit_coupling_included": true, "bare_ionisation_energy_eV": 6.18, "bare_electron_affinity_eV": 4.79}, "film": {"formula": "Y4C5", "space_group": "Pbam", "lattice_lengths_A": [6.567, 11.939, 3.661], "face": "(100)", "cells_in_the_ending": 1, "outer_planes_before_relaxing": "Y, YC₂ at 0.9 Å, C at 1.6 Å, YC₂ at 2.4 Å (the cut goes through a plane of Y₂, and leaves it partly filled, with Y)", "on_the_relaxed_bare_face": "each element's outermost atom lies at a depth of 0.0 Å for Y and 0.6 Å for C", "note": "The lattice lengths are the unstrained crystal's, and the bare levels the strained film's.", "bare_work_function_eV": 3.54}, "fit": "3 cells of Y₄C₅(100) on 5 of CdSe(110), with [001] along [1-11], in 132.0 Å² and 218 atoms; the film is strained by +4.5% and −3.6% in the plane and +0.2% along its normal", "values": {"electron_barrier_eV": -0.08, "hole_barrier_eV": 1.47, "work_of_separation_J_per_m2": 1.24, "shortest_distance_across_A": 2.34, "interface_dipole_eV": -1.17}, "standard_errors": {"electron_barrier_eV": 0.2, "hole_barrier_eV": 0.2, "interface_dipole_eV": 0.2}, "definitions": {"electron_barrier_eV": "The substrate's conduction edge less the Fermi level.", "hole_barrier_eV": "The Fermi level less the substrate's valence edge.", "work_of_separation_J_per_m2": "The energy to part the interface into two relaxed slabs, with the film still strained.", "shortest_distance_across_A": "The shortest distance between an atom of the substrate and one of the film.", "interface_dipole_eV": "How far joining raises the film's levels against the substrate's, from where a common vacuum level puts them.", "standard_errors": "Rough allowances for tied endings, a field in a slab, charge in r²SCAN's bands or a semimetal's gap on the k-mesh. They aren't statistical, and leave out the method's own error."}, "search": ["the learned potential PET-MAD, with D3's dispersion, relaxed 32 placings, and has a work of separation of 1.31 J/m² for this one", "CdSe ends, before relaxing and in one cell of its face, in CdSe, CdSe at 2.2 Å", "Y₄C₅ ends, before relaxing and in one cell of its face, in Y, YC₂ at 0.9 Å, C at 1.6 Å, YC₂ at 2.4 Å (the cut goes through a plane of Y₂, and leaves it partly filled, with Y)"], "other_endings": [], "bonding": "shortest distance across 2.34 Å (C–Cd, the film's atom first); contacts within 1.17 times their covalent radii and 0.7 Å of both atoms' shortest: C–Cd 3.0 per nm² at 2.34–2.55 Å, Y–Se 7.6 per nm² at 2.71–3.53 Å, Y–Cd 2.3 per nm² at 3.07–3.31 Å", "structure": {"cell_A": [[-8.642, 6.111, 0.0], [-4.321, -12.222, 0.0], [0.0, 0.0, 50.4]], "symbols": "Cd Se Cd Se Cd Se Cd Se Cd Se Cd Se Cd Se Cd Se Cd Se Cd Se Cd Se Cd Se Cd Se Cd Se Cd Se Cd Se Cd Se Cd Se Cd Se Cd Se Cd Se Cd Se Cd Se Cd Se Cd Se Cd Se Cd Se Cd Se Cd Se Cd Se Cd Se Cd Se Cd Se Cd Se Cd Se Cd Se Cd Se Cd Se Cd Se Cd Se Cd Se Cd Se Cd Se Cd Se Cd Se Cd Se Cd Se Cd Se Cd Se Cd Se Cd Se Cd Se Cd Se Cd Se Cd Se Y C Y C C C Y C Y Y C Y C C C Y C Y Y C Y C C C Y C Y Y C Y C C C Y C Y Y C Y C C C Y C Y Y C Y C C C Y C Y Y C Y C C C Y C Y Y C Y C C C Y C Y Y C Y C C C Y C Y Y C Y C C C Y C Y Y C Y C C C Y C Y Y C Y C C C Y C Y", "substrate_atoms": 110, "positions_from_the_learned_potential_A": [[-8.64, -5.63, 7.91], [-6.48, -4.42, 7.18], [-6.48, -3.04, 9.4], [-8.64, -1.51, 9.57], [-8.64, -6.07, 11.73], [-6.48, -4.54, 11.64], [-6.48, -3.06, 13.84], [-8.64, -1.53, 13.84], [-8.64, -6.11, 16.0], [-6.48, -4.58, 16.0], [-6.48, -3.06, 18.16], [-8.64, -1.53, 18.16], [-8.64, -6.11, 20.32], [-6.48, -4.58, 20.32], [-6.48, -3.06, 22.48], [-8.64, -1.53, 22.48], [-8.75, -6.26, 24.72], [-6.58, -4.79, 24.51], [-6.84, -3.49, 26.72], [-8.55, -1.5, 26.97], [-8.79, -5.91, 29.29], [-6.47, -4.64, 29.19], [-8.64, 0.48, 7.91], [-6.48, 1.69, 7.18], [-6.48, 3.07, 9.4], [-8.64, 4.6, 9.57], [-8.64, 0.04, 11.73], [-6.48, 1.57, 11.64], [-6.48, 3.06, 13.84], [-8.64, 4.58, 13.84], [-8.64, -0.0, 16.0], [-6.48, 1.53, 16.0], [-6.48, 3.06, 18.16], [-8.64, 4.58, 18.16], [-8.64, -0.0, 20.32], [-6.48, 1.53, 20.32], [-6.48, 3.06, 22.48], [-8.64, 4.58, 22.48], [-8.55, -0.15, 24.74], [-6.53, 1.58, 24.61], [-6.48, 3.13, 26.66], [-8.58, 4.67, 27.2], [-11.28, -1.92, 30.51], [-6.98, 1.15, 28.48], [-4.32, -5.63, 7.91], [-2.15, -4.42, 7.18], [-2.16, -3.04, 9.4], [-4.32, -1.51, 9.57], [-4.32, -6.07, 11.73], [-2.16, -4.54, 11.64], [-2.16, -3.06, 13.84], [-4.32, -1.53, 13.84], [-4.32, -6.11, 16.0], [-2.16, -4.58, 16.0], [-2.16, -3.06, 18.16], [-4.32, -1.53, 18.16], [-4.32, -6.11, 20.32], [-2.16, -4.58, 20.32], [-2.16, -3.06, 22.48], [-4.32, -1.53, 22.48], [-4.28, -6.07, 24.62], [-2.05, -4.61, 24.66], [-2.22, -2.74, 26.49], [-4.66, -1.84, 26.17], [-4.4, -6.32, 29.26], [-2.91, -3.48, 29.01], [-4.32, 0.48, 7.91], [-6.48, -10.53, 7.18], [-6.48, -9.15, 9.4], [-8.64, -7.62, 9.57], [-4.32, 0.04, 11.73], [-6.48, -10.65, 11.64], [-6.48, -9.17, 13.84], [-8.64, -7.64, 13.84], [-4.32, -0.0, 16.0], [-2.16, 1.53, 16.0], [-6.48, -9.17, 18.16], [-8.64, -7.64, 18.16], [-4.32, 0.0, 20.32], [-2.16, 1.53, 20.32], [-6.48, -9.17, 22.48], [-8.64, -7.64, 22.48], [-4.34, 0.15, 24.52], [-6.46, -10.66, 24.62], [-6.56, -9.06, 26.75], [-8.71, -7.56, 27.1], [-5.53, -1.31, 28.53], [-2.47, 0.86, 28.17], [-4.32, -11.74, 7.91], [-10.8, -4.42, 7.18], [-10.8, -3.04, 9.4], [-4.32, -7.62, 9.57], [-4.32, -12.18, 11.73], [-10.8, -4.54, 11.64], [-10.8, -3.06, 13.84], [-4.32, -7.64, 13.84], [0.0, 0.0, 16.0], [-10.8, -4.58, 16.0], [-10.8, -3.06, 18.16], [-4.32, -7.64, 18.16], [-8.64, 6.11, 20.32], [-10.8, -4.58, 20.32], [-10.8, -3.06, 22.48], [-4.32, -7.64, 22.48], [-0.04, -0.07, 24.7], [-10.85, -4.65, 24.62], [-10.75, -2.79, 26.46], [-4.39, -7.57, 26.82], [-4.19, -11.15, 28.61], [-10.55, -3.95, 28.82], [-10.91, -2.17, 43.22], [-9.54, -0.23, 42.63], [-5.39, -9.64, 42.33], [-8.9, 0.68, 41.99], [-4.02, -7.7, 41.7], [-0.68, 0.1, 40.89], [-2.6, -5.7, 40.92], [-4.22, -11.05, 40.77], [-11.52, -3.03, 40.0], [-7.9, 2.11, 40.08], [-9.3, 0.12, 39.29], [-6.2, -10.77, 39.11], [-10.05, -0.95, 39.03], [-9.04, 3.55, 38.42], [-3.7, -10.28, 37.76], [-1.78, -4.53, 37.68], [-4.45, -11.35, 37.48], [-1.51, -1.08, 36.79], [-10.87, -2.1, 36.72], [-9.49, -0.14, 36.03], [-5.38, -9.6, 35.85], [-8.74, 0.91, 35.71], [-3.99, -7.65, 35.12], [-0.74, 0.09, 34.48], [-2.59, -5.7, 34.39], [-4.28, -11.08, 34.23], [-11.51, -3.02, 33.52], [-7.98, 2.04, 33.43], [-9.23, 0.04, 32.63], [-6.25, -10.76, 32.56], [-10.03, -1.05, 32.52], [-9.12, 3.5, 31.8], [-3.86, -10.45, 31.59], [-1.9, -4.67, 31.2], [-4.47, -11.39, 30.96], [-1.68, -1.11, 30.2], [-8.03, -4.2, 43.22], [-6.66, -2.26, 42.63], [-11.15, -5.57, 42.33], [-6.02, -1.36, 41.99], [-9.78, -3.63, 41.7], [-6.44, 4.17, 40.89], [-8.36, -1.62, 40.92], [-9.99, -6.97, 40.77], [-8.64, -5.06, 40.0], [-5.02, 0.07, 40.08], [-6.42, -1.92, 39.29], [-11.96, -6.7, 39.11], [-7.17, -2.99, 39.03], [-6.16, 1.51, 38.42], [-9.46, -6.21, 37.76], [-7.54, -0.45, 37.68], [-10.21, -7.28, 37.48], [-7.27, 3.0, 36.79], [-7.99, -4.14, 36.72], [-6.61, -2.18, 36.03], [-11.14, -5.52, 35.86], [-5.87, -1.13, 35.67], [-9.76, -3.58, 35.13], [-6.48, 4.18, 34.51], [-8.37, -1.6, 34.38], [-10.04, -6.98, 34.22], [-8.62, -5.0, 33.46], [-5.06, 0.04, 33.38], [-6.47, -1.88, 32.66], [-12.04, -6.72, 32.63], [-7.19, -2.98, 32.64], [-6.22, 1.56, 31.85], [-9.58, -6.35, 31.56], [-7.48, -0.4, 30.98], [-10.23, -7.24, 30.9], [-7.32, 3.13, 30.27], [-5.15, -6.24, 43.22], [-3.78, -4.3, 42.63], [-8.27, -7.61, 42.33], [-3.14, -3.4, 41.99], [-6.9, -5.66, 41.7], [-3.56, 2.13, 40.89], [-5.48, -3.66, 40.92], [-7.1, -9.01, 40.77], [-5.76, -7.1, 40.0], [-2.14, -1.97, 40.08], [-3.54, -3.96, 39.29], [-9.08, -8.73, 39.11], [-4.29, -5.02, 39.03], [-3.28, -0.53, 38.42], [-6.58, -8.25, 37.76], [-4.66, -2.49, 37.68], [-7.33, -9.31, 37.48], [-4.39, 0.96, 36.79], [-5.11, -6.17, 36.72], [-3.73, -4.22, 36.03], [-8.25, -7.55, 35.85], [-2.98, -3.17, 35.69], [-6.87, -5.61, 35.11], [-3.58, 2.13, 34.5], [-5.48, -3.63, 34.4], [-7.15, -9.03, 34.23], [-5.71, -7.04, 33.43], [-2.23, -1.98, 33.41], [-3.54, -3.92, 32.74], [-9.13, -8.74, 32.64], [-4.3, -5.02, 32.68], [-3.3, -0.47, 31.8], [-6.74, -8.35, 31.55], [-4.9, -2.84, 31.05], [-7.42, -9.24, 30.95], [-4.43, 1.09, 30.18]], "relaxed_positions_A": [[-8.64, -5.63, 7.91], [-6.48, -4.42, 7.18], [-6.48, -3.04, 9.4], [-8.64, -1.51, 9.57], [-8.64, -6.07, 11.73], [-6.48, -4.54, 11.64], [-6.48, -3.06, 13.84], [-8.64, -1.53, 13.84], [-8.64, -6.11, 16.0], [-6.48, -4.58, 16.0], [-6.48, -3.06, 18.16], [-8.64, -1.53, 18.16], [-8.64, -6.11, 20.32], [-6.48, -4.58, 20.32], [-6.48, -3.06, 22.48], [-8.64, -1.53, 22.48], [-8.75, -6.26, 24.73], [-6.58, -4.8, 24.49], [-6.82, -3.54, 26.73], [-8.53, -1.52, 26.93], [-8.76, -5.97, 29.31], [-6.46, -4.64, 29.18], [-8.64, 0.48, 7.91], [-6.48, 1.69, 7.18], [-6.48, 3.07, 9.4], [-8.64, 4.6, 9.57], [-8.64, 0.04, 11.73], [-6.48, 1.57, 11.64], [-6.48, 3.06, 13.84], [-8.64, 4.58, 13.84], [-8.64, 0.0, 16.0], [-6.48, 1.53, 16.0], [-6.48, 3.06, 18.16], [-8.64, 4.58, 18.16], [-8.64, 0.0, 20.32], [-6.48, 1.53, 20.32], [-6.48, 3.06, 22.48], [-8.64, 4.58, 22.48], [-8.54, -0.13, 24.74], [-6.51, 1.59, 24.61], [-6.47, 3.12, 26.7], [-8.56, 4.68, 27.18], [-11.17, -1.85, 30.45], [-6.97, 1.15, 28.48], [-4.32, -5.63, 7.91], [-2.15, -4.42, 7.18], [-2.16, -3.04, 9.4], [-4.32, -1.51, 9.57], [-4.32, -6.07, 11.73], [-2.16, -4.54, 11.64], [-2.16, -3.06, 13.84], [-4.32, -1.53, 13.84], [-4.32, -6.11, 16.0], [-2.16, -4.58, 16.0], [-2.16, -3.06, 18.16], [-4.32, -1.53, 18.16], [-4.32, -6.11, 20.32], [-2.16, -4.58, 20.32], [-2.16, -3.06, 22.48], [-4.32, -1.53, 22.48], [-4.27, -6.08, 24.64], [-2.05, -4.61, 24.66], [-2.2, -2.75, 26.53], [-4.64, -1.89, 26.14], [-4.3, -6.23, 29.2], [-2.93, -3.47, 29.02], [-4.32, 0.48, 7.91], [-6.48, -10.53, 7.18], [-6.48, -9.15, 9.4], [-8.64, -7.62, 9.57], [-4.32, 0.04, 11.73], [-6.48, -10.65, 11.64], [-6.48, -9.17, 13.84], [-8.64, -7.64, 13.84], [-4.32, 0.0, 16.0], [-2.16, 1.53, 16.0], [-6.48, -9.17, 18.16], [-8.64, -7.64, 18.16], [-4.32, 0.0, 20.32], [-2.16, 1.53, 20.32], [-6.48, -9.17, 22.48], [-8.64, -7.64, 22.48], [-4.33, 0.15, 24.55], [-6.46, -10.66, 24.62], [-6.55, -9.09, 26.79], [-8.69, -7.55, 27.08], [-5.59, -1.33, 28.5], [-2.49, 0.84, 28.16], [-4.32, -11.74, 7.91], [-10.8, -4.42, 7.18], [-10.8, -3.04, 9.4], [-4.32, -7.62, 9.57], [-4.32, -12.18, 11.73], [-10.8, -4.54, 11.64], [-10.8, -3.06, 13.84], [-4.32, -7.64, 13.84], [0.0, 0.0, 16.0], [-10.8, -4.58, 16.0], [-10.8, -3.06, 18.16], [-4.32, -7.64, 18.16], [-8.64, 6.11, 20.32], [-10.8, -4.58, 20.32], [-10.8, -3.06, 22.48], [-4.32, -7.64, 22.48], [-0.04, -0.07, 24.72], [-10.85, -4.65, 24.61], [-10.73, -2.82, 26.5], [-4.37, -7.59, 26.82], [-4.21, -11.15, 28.64], [-10.53, -3.99, 28.85], [-10.91, -2.15, 43.24], [-9.54, -0.21, 42.65], [-5.39, -9.63, 42.36], [-8.9, 0.69, 42.02], [-4.02, -7.69, 41.72], [-0.68, 0.11, 40.91], [-2.6, -5.68, 40.95], [-4.22, -11.03, 40.79], [-11.52, -3.01, 40.03], [-7.9, 2.12, 40.1], [-9.3, 0.13, 39.31], [-6.2, -10.76, 39.13], [-10.05, -0.94, 39.05], [-9.04, 3.56, 38.44], [-3.7, -10.27, 37.79], [-1.78, -4.51, 37.7], [-4.45, -11.34, 37.5], [-1.51, -1.06, 36.81], [-10.87, -2.09, 36.74], [-9.49, -0.13, 36.05], [-5.38, -9.58, 35.84], [-8.75, 0.92, 35.75], [-4.0, -7.65, 35.15], [-0.77, 0.05, 34.46], [-2.61, -5.7, 34.42], [-4.31, -11.1, 34.27], [-11.53, -3.02, 33.52], [-7.97, 2.07, 33.45], [-9.25, 0.07, 32.7], [-6.29, -10.8, 32.6], [-10.06, -1.0, 32.58], [-9.11, 3.54, 31.81], [-3.89, -10.44, 31.59], [-1.91, -4.7, 31.22], [-4.49, -11.39, 30.96], [-1.68, -1.14, 30.22], [-8.03, -4.19, 43.24], [-6.66, -2.25, 42.65], [-11.15, -5.56, 42.36], [-6.02, -1.35, 42.02], [-9.78, -3.61, 41.72], [-6.44, 4.19, 40.91], [-8.36, -1.61, 40.95], [-9.99, -6.96, 40.79], [-8.64, -5.05, 40.03], [-5.02, 0.08, 40.1], [-6.42, -1.91, 39.31], [-11.96, -6.68, 39.13], [-7.17, -2.97, 39.05], [-6.16, 1.52, 38.44], [-9.46, -6.2, 37.79], [-7.54, -0.44, 37.7], [-10.21, -7.26, 37.5], [-7.27, 3.01, 36.81], [-7.99, -4.12, 36.74], [-6.61, -2.16, 36.05], [-11.14, -5.51, 35.84], [-5.87, -1.13, 35.67], [-9.77, -3.57, 35.15], [-6.5, 4.16, 34.46], [-8.39, -1.6, 34.41], [-10.04, -6.98, 34.26], [-8.62, -5.0, 33.48], [-5.07, 0.06, 33.44], [-6.49, -1.86, 32.69], [-12.05, -6.74, 32.64], [-7.19, -2.97, 32.68], [-6.2, 1.56, 31.88], [-9.57, -6.33, 31.56], [-7.49, -0.38, 31.03], [-10.22, -7.23, 30.92], [-7.32, 3.13, 30.3], [-5.15, -6.23, 43.24], [-3.78, -4.29, 42.65], [-8.27, -7.59, 42.36], [-3.14, -3.38, 42.02], [-6.9, -5.65, 41.72], [-3.56, 2.15, 40.91], [-5.48, -3.64, 40.95], [-7.1, -9.0, 40.79], [-5.76, -7.09, 40.03], [-2.14, -1.95, 40.1], [-3.54, -3.94, 39.31], [-9.08, -8.72, 39.13], [-4.29, -5.01, 39.05], [-3.28, -0.51, 38.44], [-6.58, -8.23, 37.79], [-4.66, -2.48, 37.7], [-7.33, -9.3, 37.5], [-4.39, 0.97, 36.81], [-5.11, -6.16, 36.74], [-3.73, -4.2, 36.05], [-8.25, -7.53, 35.84], [-2.99, -3.16, 35.7], [-6.88, -5.6, 35.14], [-3.61, 2.1, 34.49], [-5.5, -3.65, 34.44], [-7.17, -9.05, 34.27], [-5.73, -7.04, 33.46], [-2.23, -1.98, 33.44], [-3.54, -3.93, 32.76], [-9.14, -8.76, 32.66], [-4.3, -5.02, 32.71], [-3.34, -0.51, 31.81], [-6.74, -8.36, 31.54], [-4.86, -2.74, 31.11], [-7.41, -9.25, 30.95], [-4.45, 1.05, 30.2]], "largest_force_eV_per_A": 0.031}, "notes_on_the_results": {"warnings": ["The Fermi level has reached r²SCAN's own conduction band, whose carriers hold it back, so the barriers are less sure. The edges are read just behind the relaxed atoms.", "A negative barrier's size isn't reliable, since the edges were corrected after the charge had settled, and the k-mesh misses the band's extremum. It means that there is little or no barrier, and that the other is about the gap.", "The joined cell has rearranged, moving an atom of Cd in CdSe by 3.5 Å, and another search could end elsewhere.", "The crystals have begun to react or mix, and the values include that. These atoms have lost at least half of their shortest bonds to their own crystal, and are bonded to the other: 1 Cd of CdSe (from Se to C)."]}, "run_times": ["structure search with the learned potential PET-MAD and D3 (218 atoms): 597 s on 16 vCPUs (AMD EPYC).", "r²SCAN+rVV10 potentials and edges of a bulk crystal in our DFT code (2 atoms): 6 s on 16 vCPUs (Intel Xeon).", "HSE06 band edges of a bulk crystal in our DFT code (2 atoms): 11 s on 16 vCPUs (Intel Xeon).", "r²SCAN+rVV10 relaxation of a slab in our DFT code, 3 runs (108 to 218 atoms): 163 to 1,259 s each on 16 vCPUs (AMD EPYC, Intel Xeon).", "r²SCAN+rVV10 single point of a slab in our DFT code (218 atoms): 481 s on 60 vCPUs (AMD EPYC).", "r²SCAN+rVV10 single point of a slab in our DFT code, 2 runs (108 to 110 atoms): 104 to 535 s each on 16 vCPUs (AMD EPYC)."]}